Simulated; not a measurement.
{"what": "One Ar atom of 35 eV hits a rearranged form of amorphous SiO₂ with F, along the normal, as an ion from a plasma would", "aimed_at": "point 1 of an evenly scattered sequence", "series": "Other records change one of the energy, the projectile, the angle, the aim and the surface.", "method": "Born–Oppenheimer dynamics on r²SCAN forces from plane-wave PAW DFT in VASP, at a cutoff of 400 eV, with the PAW files O_GW_new, Si_GW, H_GW, F_GW_new and Ar_GW, the Γ point, Gaussian smearing of 0.08 eV and no dipole correction. Our script moved the atoms by velocity Verlet, with a varying time step. The slab was relaxed in r²SCAN, to forces of 0.12 eV/Å, and starts at rest, with no thermal or zero-point motion. The Ar arrives as a neutral atom with 35 eV far from the surface, and stands for an ion that has been neutralised on its way in. The atoms at the slab's back are on weak springs, with friction and a mass of at least 16 daltons, so that they take up the shock as a deep solid would. Atoms over 6.8 Å to the side of the first contact have a weaker friction, which takes up what would have spread sideways, unless the projectile has touched them or they're off their sites. Spin-polarised states are tried as atoms come loose. They're also tried every 70 steps while a bond is broken. If a trial's state is lower, and the atom or group that gains the moment is loose, that gets the difference back as motion, having been pulled back by too high a state. Otherwise the difference is lost. Whatever comes clear of the slab is taken out of the cell, and its energy is corrected for the rest of its way by calculating it and the slab apart. The run ends 60 fs after the last atom had 1 eV or was on its way out, or at a limit of time or steps. It goes on for up to 510 fs after the hardest collision while a halogen, or a projectile heavier than He, is driven in and most of the energy is potential, since it may then rebound. If a bond has changed, an atom other than H is over 2 Å from its place, or the slab has gained or lost an atom, it's then relaxed with its back held, which is a sudden quench.", "surface": "The slab was cut from a glass that the learned potential PET-MAD-S 1.6 quenched from the melt, and that r²SCAN+rVV10 relaxed to zero stress. Its lower part is held, and the cut bonds there are capped with H or OH. That potential chose which silanols to condense, and annealed the top, and r²SCAN+rVV10 then chose among several forms. F took the place of every silanol's OH, and one Si bears two. This is one patch of 1.5 nm² of one glass, whose sites differ from each other and from other patches'. It has strained small rings, and hollows about 5 Å deep. Its highest filled level lies at its back. All that, and any count in its name, describes the surface as it was first made. A further search with nothing added, on learned potentials and then in DFT, found a rearranged form, which is the start here. Its energy against the first, in eV a cell, is -1.61 in r²SCAN+rVV10, -1.81 in RPBE and -1.60 in rev-vdW-DF2. Back bonds broken: 3 Si–O. New ones: 3 Si–O. A real surface needn't have this form. For this impact it was repeated sideways, to 2 times the area. The cell is Si₅₈O₁₀₈F₁₂H₁₂, over 290 Å², and 10.7 Å thick. Here only 38 atoms count as its back, and the rest are free.", "known_errors": "This is one trajectory, and no yield or mean. The first collision changes smoothly with the aim and the energy, but what leaves and what damage stays can change wholly with a shift of a few tenths of an Å, as a real surface's vibrations would bring. The surface is undamaged, where one under a plasma is soon disordered. The electrons stay in their ground state, so an ion's neutralisation energy and any heating of the electrons are left out. Along the part of its path that lies no more than 1 Å outside the slab, Lindhard and Scharff's formula puts the projectile's loss to them at 1.5 eV (4% of its energy), which is only a rough guide for so slow an atom, and ignores the slab's gap, which should lessen it. The usual cells' sizes and frictions were tested with the learned potential NEP89 and a ZBL repulsion, on 780 impacts of Ar at 25 to 75 eV on 13 surfaces, against cells of about 800 to 1,500 atoms, which for the amorphous ones were wider but no deeper. The projectile's fate was the same in 97%, and the energy that it kept differed by a mean 0.4% of the impact's. Where either cell lost an atom off its top, both lost as many in about 70%. The counts of broken bonds differed by 28% of their mean. This sort of impact hasn't been checked against measurements.", "doubts": ["Some of these results are doubtful; see the notes after them."], "depths": "Depths count down from the host's top, which is the highest atom of its own elements in the slab at rest, outside any loose molecule, and are negative above that. Bonds are judged by distance.", "first_atoms_near_the_line_of_flight_in_r²SCAN": [{"atom": "F", "depth_Å": 1.39, "off_the_line_by_Å": 0.56, "bonded_to": "1 Si", "its_shortest_bond_Å": 1.57, "Bader_charge_e": -0.83}, {"atom": "Si", "depth_Å": 2.26, "off_the_line_by_Å": 0.92, "bonded_to": "3 O and 1 F", "its_shortest_bond_Å": 1.57, "Bader_charge_e": 3.24}, {"atom": "O", "depth_Å": 3.13, "off_the_line_by_Å": 1.32, "bonded_to": "2 Si", "its_shortest_bond_Å": 1.61, "Bader_charge_e": -1.6}, {"atom": "O", "depth_Å": 3.16, "off_the_line_by_Å": 1.89, "bonded_to": "2 Si", "its_shortest_bond_Å": 1.62, "Bader_charge_e": -1.62}], "outcome_in_r²SCAN": "The Ar is reflected, and keeps 0.35 eV (1.0% of its energy). Nothing else leaves within 541 fs. Once relaxed, atoms of the slab that have moved by over 1 Å: 1 Si, 2 O and 1 F (the deepest began 7.2 Å beneath the host's top), of which 1 took a like atom's place. The furthest move is 3.52 Å. Bonds between its remaining atoms that are broken: 3 Si–O and 1 Si–F. New ones: 2 Si–O, 1 Si–Si, 1 O–O and 1 Si–F (1.47 to 2.44 Å).", "the_trajectory_in_r²SCAN": {"fs": 541, "steps": 219, "the_projectile's_greatest_depth_Å": 1.44, "its_closest_approaches_Å": {"F": 1.52, "O": 2.13, "Si": 1.76}, "what_came_clear": [{"what": "Ar", "through": "the top", "clear_after_fs": 481, "kinetic_energy_far_away_eV": 0.35, "degrees_from_the_normal": 21, "turned_by_degrees": 159, "cost_of_the_rest_of_its_way_when_taken_out_eV": 0.02}], "greatest_kinetic_energy_of_one_of_the_slab's_atoms_eV": {"O": {"in_the_trajectory": 13.91, "from_a_head-on_collision_of_two_free_atoms": 28.59}, "Si": {"in_the_trajectory": 2.42, "from_a_head-on_collision_of_two_free_atoms": 33.94}, "F": {"in_the_trajectory": 20.68, "from_a_head-on_collision_of_two_free_atoms": 30.58}}, "where_the_energy_is_at_the_end_eV": {"the_motion_of_all_that_left": 0.35, "the_motion_of_all_that_stayed": 3.24, "potential_energy": 13.34, "taken_up_by_friction": 19.11, "lost_by_the_total's_error": -1.04}, "some_steps": {"columns": ["fs", "the projectile's depth, Å", "its kinetic energy, eV", "its nearest atom, Å", "the slab's kinetic energy, eV", "the potential energy, eV"], "rows": [[1.0, -1.81, 35.02, "F 3.25", 0.0, -0.02], [6.0, -1.16, 34.87, "F 2.61", 0.0, 0.13], [11.0, -0.52, 32.94, "F 2.00", 0.05, 1.99], [16.5, 0.12, 21.49, "F 1.54", 3.06, 10.51], [17.8, 0.25, 17.79, "F 1.52", 5.65, 11.63], [24.5, 0.72, 7.88, "Si 1.86", 20.75, 6.33], [37.8, 1.23, 3.53, "Si 1.95", 14.98, 16.51], [53.8, 1.42, 3.2, "O 2.33", 15.17, 16.62], [122.9, 1.06, 0.77, "F 2.67", 9.8, 21.58], [211.4, 0.23, 0.93, "F 2.95", 8.1, 18.65], [327.9, -0.9, 0.32, "F 2.79", 6.03, 16.35], [453.9, -2.42, 0.36, "F 3.44", 4.6, 14.18], [495.9, null, null, null, 4.1, 13.61], [537.9, null, null, null, 3.26, 13.39]]}}, "the_hardest_collision": {"about": "The step with the greatest force on the projectile, before anything had left. Its potential energy counts from the slab at rest and the projectile far away, and is a single point in each method on r²SCAN's structures.", "fs": 17.8, "depth_Å": 0.25, "nearest_atom": "F", "distance_Å": 1.52, "r²SCAN_force_eV_per_Å": 34.4, "the_projectile's_kinetic_energy_eV": 17.79, "potential_energy_eV": {"r²SCAN": 11.63, "r²SCAN+rVV10": 11.51, "PBEsol": 11.01, "RPBE": 11.92, "HSE06": 11.59}, "the_methods'_spread": "0.91 eV, which is 3% of the impact's energy"}, "afterwards": {"about": "The slab was relaxed in r²SCAN to forces of 0.05 eV/Å, which can leave a few tenths of an eV of strain. The lasting energy is that of this slab, and of each atom or group that was taken out, relaxed and at rest, over the untouched slab's and the free projectile's. The other methods' are single points on r²SCAN's structures.", "lasting_energy_eV (negative is downhill)": {"r²SCAN": 10.51, "r²SCAN+rVV10": 10.49, "PBEsol": 9.6, "RPBE": 9.68}, "methods_on_its_sign": "they agree", "starting_places_with_no_like_atom_within_1_Å": "1 Si, 1 O and 1 F", "the_furthest_moves_of_over_1_Å": ["O from 1.57 -1.85 -4.59 to 2.12 -4.43 -6.93", "F from 0.36 -0.43 -1.39 to 0.45 -0.66 -4.36", "O from 1.80 -4.38 -7.21 to 0.85 -5.02 -7.37", "Si from 0.29 0.87 -2.26 to -0.05 1.84 -2.73"]}, "starting_structure": {"about": "36 atoms at and beneath the first contact, relaxed in r²SCAN. All places are in Cartesian Å, with x and y from the aim, and z from the host's top. The line of flight crosses x = y = 0 at z = 2.78.", "cell": [[11.864, 12.041, 0.0], [-12.232, 12.041, 0.0], [0.0, 0.0, 24.7]], "r²SCAN_gap_on_these_k-points_eV": 6.52, "atoms": ["F 4.53 1.48 0.84", "F 0.33 4.23 0.21", "O 2.47 2.71 0.00", "F -3.18 -2.47 0.00", "F 0.85 -3.90 -0.19", "Si 3.93 2.18 -0.43", "Si 1.18 3.33 -0.76", "O -1.56 -4.11 -1.17", "O 0.21 2.14 -1.27", "Si -2.95 -3.28 -1.33", "F 0.36 -0.43 -1.39", "Si 0.03 -4.22 -1.49", "O 3.81 1.10 -1.64", "O 1.75 4.20 -1.99", "Si 0.29 0.87 -2.26", "O -2.91 -2.21 -2.56", "O 0.44 -3.18 -2.65", "O -1.08 0.76 -3.13", "Si 3.25 0.81 -3.13", "O 1.63 0.96 -3.16", "O -3.22 2.38 -3.39", "O 3.68 -0.69 -3.55", "O 3.67 -3.30 -3.79", "O -2.25 -4.27 -3.90", "Si -2.48 -2.68 -4.05", "Si -1.85 1.82 -4.07", "O 3.90 1.86 -4.19", "Si 0.32 -2.80 -4.21", "O -0.73 2.95 -4.32", "O -1.07 -1.99 -4.44", "Si 3.19 -1.93 -4.48", "O 1.57 -1.85 -4.59", "Si -0.68 4.52 -4.67", "O 0.31 -4.16 -5.13", "O -2.38 1.22 -5.46", "O -0.77 0.17 -7.22"]}, "notes_on_the_results": {"doubts": ["The total energy rose by up to 1.05 eV (3% of the impact's energy)."]}, "run_times": ["r²SCAN relaxation in VASP, 2 runs (190 atoms): 3,731 to 4,796 s each on 32 vCPUs (AMD EPYC, Intel Xeon).", "single points of a free atom or molecule in VASP, in several spin states (r²SCAN) (1 atoms): 32 s on 16 vCPUs (AMD EPYC).", "a leg of a r²SCAN trajectory in VASP, 5 runs (191 atoms): 3,503 to 7,457 s each on 32 vCPUs (AMD EPYC, Intel Xeon).", "single points in VASP (r²SCAN, r²SCAN+rVV10, PBEsol, RPBE), 3 runs (190 to 191 atoms): 981 to 1,447 s each on 32 vCPUs (AMD EPYC).", "single points of a free atom or molecule in VASP, in several spin states (r²SCAN, r²SCAN+rVV10, PBEsol, RPBE) (1 atoms): 54 s on 16 vCPUs (AMD EPYC).", "r²SCAN relaxation in VASP, after an impact (190 atoms): 5,917 s on 32 vCPUs (AMD EPYC).", "r²SCAN single point in VASP, with Bader's charges by critic2 (190 atoms): 680 s on 32 vCPUs (AMD EPYC).", "single points in VASP (r²SCAN, HSE06), 2 runs (190 to 191 atoms): 2,189 to 2,584 s each on 32 vCPUs (AMD EPYC, Intel Xeon).", "single points of a free atom or molecule in VASP, in several spin states (r²SCAN, HSE06) (1 atoms): 52 s on 16 vCPUs (AMD EPYC)."]}